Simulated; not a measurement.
{"formula": "EuYPb6", "space_group": "P4/mmm", "property": "magnetic ground state among collinear orders", "method": {"name": "r²SCAN", "program": "dft", "known_error": "On compounds whose moments are Eu's in our tests, it told rightly whether a magnet has a net moment or is an antiferromagnet in 40 of 65, gave a net moment to 25 of the 51 antiferromagnets, and gave moments to all 6 that have no magnetic order. Its competing phases and elements may have used any of our builds. Put on one zero, their energies agreed within 0.13 meV per atom in nine of ten, but about one magnetic run in fifty ended in another state."}, "notes": ["The moments are spins alone, and a site's is that within a sphere whose radius is about 0.4 of its atom's shortest bond.", "The values with spin–orbit coupling rest on a further run, with no atom moved and the spins started along c. All the others leave it out.", "r²SCAN puts Eu's filled 4f levels too high, which narrows the gap of a compound of divalent Eu or closes it, and its volume can be 5% too small.", "r²SCAN can choose the wrong magnetic order in a metal."], "caution": "Some of these results are doubtful; see the notes after them.", "values": {"magnetic_order": "antiferromagnetic", "kind_of_order_is_decided_in_this_method": true, "net_moment_μB_per_formula_unit": 0.0, "site_moments_μB": {"Eu": [6.91, -6.91]}, "with_spin_orbit": {"sizes_of_spin_moments_μB": {"Eu": 6.86}}, "without_it_on_the_same_k_points": {"sizes_of_spin_moments_μB": {"Eu": 6.9}}, "list_of_orders": [{"order": "the ground state's order (spins opposed in half of the Eu–Eu pairs at 4.94 Å and none at 9.63 Å)", "energy_meV_per_magnetic_atom": -9.2}, {"order": "spins opposed in half of the Eu–Eu pairs at 4.94 Å and all at 9.63 Å", "energy_meV_per_magnetic_atom": -6.1}, {"order": "spins opposed in all of the Eu–Eu pairs at 4.94 Å and none at 9.63 Å", "energy_meV_per_magnetic_atom": -2.0}, {"order": "spins opposed in none of the Eu–Eu pairs at 4.94 Å and all at 9.63 Å", "energy_meV_per_magnetic_atom": -0.4}, {"order": "parallel spins", "energy_meV_per_magnetic_atom": 0}]}, "structure": {"cell": {"a": 4.884, "c": 9.826}, "sites": [["Eu", "1a", 0, 0, 0], ["Y", "1b", 0, 0, 0.5], ["Pb", "1c", 0.5, 0.5, 0], ["Pb", "1d", 0.5, 0.5, 0.5], ["Pb", "4i", 0, 0.5, 0.2541]], "relaxed_in": "r²SCAN", "starting_structure": "a guess, made by putting other elements into another crystal's structure, and relaxing or resizing it with learned potentials"}, "ground_state": {"method": "r²SCAN", "program": "dft", "energy_above_hull_meV_per_atom": 4}, "notes_on_the_results": {"notes": ["By their coarse meshes of k-points, the list's energies can be several meV off.", "Spins are opposed in half of the Eu–Eu pairs at 4.88 Å and in all at 6.91 Å. The spins form alternating (100) layers, 4.9 Å apart.", "This is the lowest state found from six collinear starts. The list's distances and energies, per Eu, are from rougher runs with fewer k-points, on the structure to which parallel spins first relaxed. With the two compared states relaxed and with the full k-points, this state lies 10.3 meV per Eu below parallel spins. The list leaves out further states, from +0.4 up.", "Spin–orbit coupling takes the ground state's density of states at the Fermi level from 0.65 to 0.95 per eV per atom. So large a change may come from a sharp peak, and is then unreliable."]}}